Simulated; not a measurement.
{"property": "how strain changes a point defect's energies", "host": "4H-SiC", "formula": "SiC", "defect": "Mg on a site of Si paired with O on a site of C", "symbol": "Mg_Si–O_C", "method": "Plane-wave PAW DFT, in a supercell of 400 sites with one k-point at Γ, Gaussian smearing of 0.01 eV and no symmetry, at 0 K and without vibrations, dispersion or spin–orbit coupling. Each charge starts from its own lowest site, structure and spin, which a search of many sites, rebonded shapes and random moves had found in r²SCAN and HSE06, without strain and with an older build. HSE06 relaxed the atoms to 0.005 eV/Å without strain, and to 0.01 at each strain of the series. DD-r²SCAN and r²SCAN each moved the atoms again, without strain. Each method has its own lattice and elastic constants, and its cutoff's middle is 510 eV in HSE06, 570 eV in DD-r²SCAN and 570 eV in r²SCAN. DD-r²SCAN is a dielectric-dependent global hybrid on r²SCAN, whose 15.1% of exact exchange is the inverse of r²SCAN's optical permittivity. G₀W₀ gives only the slope of the host's gap, on r²SCAN's orbitals and lattice and among 6×6×2 k-points. Each relaxed cell was searched for lower electronic states, with an open shell's net spin held. A strained one starts from the unstrained structure and magnetic order, so another form may come lower under strain. Dipoles come from the stress less the perfect supercell's, averaged over the defect's own symmetry. Charged formation energies have Kumagai and Oba's correction, with r²SCAN's static permittivity and its slope in the strain. Their dipoles take the band edge's own slope, in place of the program's estimated offset.", "known_error": "Against measurements, and as a share of their mean size, HSE06 missed the volumes of 12 dopants in Si, Ge, GaAs and diamond by 20% on average, the pressure shifts of 16 levels in Si, Ge, GaAs and InP by 19%, and the traceless dipoles of 6 defects in Si and diamond by 26%, with every clear sign right. Most of those levels' shifts are largely the band's own. No other host was checked, and so no oxide or nitride.", "definitions": "Strain and stress are positive in tension. The conventional cell's a lies along x and its b in the plane of x and y, and tensors are listed as xx, yy, zz, yz, xz and xy. The elastic dipole is minus the formation energy's slope in the strain, with the atoms' chemical potentials fixed. The relaxation volume is that energy's slope in the pressure, where 1 Å³ is 6.24 meV/GPa. It's the crystal's change of volume at a fixed number of sites. An atom's listed neighbours are only its nearest, and may leave out bonds that are over about a tenth longer. A charged defect's values depend on where its electrons go, and have the Fermi level tied to the valence band's top unless they name the conduction band. Where a strain splits either edge, dipoles and slopes take its mean, while the series takes the highest valence state and the lowest conduction one. Under biaxial strain the crystal is a film on the named plane with a free face, and under uniaxial stress a bar along the named direction with free sides, both by linear elasticity. Slopes are for the printed orientation under each equivalent plane or direction. The series takes at each sign the one that lowers the energy most, as if the defect could turn. Each charge is oriented and turned by itself, so the difference of two charges' printed slopes needn't be a level's. The values hold only for the printed form and its copies under the host's symmetry. Any form on an unlike site or along an unlike bond (basal instead of along c, or the reverse) wasn't strained, though it can lie close in energy and have slopes of the other sign.", "notes": [], "host_crystal": {"space_group": "P6_3mc", "a_b_c_Å": {"HSE06": [3.073, 3.073, 10.056], "DD-r²SCAN": [3.069, 3.069, 10.048], "r²SCAN": [3.078, 3.078, 10.077]}, "volume_per_atom_Å3": {"HSE06": 10.28, "DD-r²SCAN": 10.25, "r²SCAN": 10.33}, "bulk_modulus_GPa": {"HSE06": 232, "DD-r²SCAN": 235, "r²SCAN": 227}, "elastic_constants_in_HSE06_GPa": {"C11": 528, "C12": 115, "C13": 57, "C33": 577, "C44": 171, "C66": 207}, "band_gap_eV": {"HSE06": 3.15, "DD-r²SCAN": 3.51, "r²SCAN": 2.61}, "gap_under_pressure_meV_per_GPa": {"HSE06": 2.3, "DD-r²SCAN": 3.0, "r²SCAN": 2.3, "G₀W₀": 4.4}, "dipole_to_add_per_unit_charge_for_the_conduction_band_in_HSE06_eV": [-2.6, -2.6, 6.8, 0.0, 0.0, 0.0]}, "states": [{"charge": 1, "net_spin_μB": 1, "structure_in_HSE06": {"point_group_within_0.04_Å": "1", "in_words": "One O has 3 Si at 1.90 to 1.92 Å and 1 Mg at 2.09 Å, and lies 0.25 Å from a site of C, which in the perfect crystal has 4 neighbours at a mean 1.88 Å. One Mg has 3 C at 2.06 to 2.15 Å and 1 O at 2.09 Å, and lies on a site of Si, which in the perfect crystal has 4 neighbours at a mean 1.88 Å. The largest moments, in μB, are 0.40 on C.", "nearest_atoms_Å": ["O 0.01 -0.99 -0.34", "Mg -0.01 0.99 0.34", "Si 1.60 -1.73 0.39", "Si 0.01 -0.80 -2.24", "Si -1.60 -1.72 0.39", "C -1.68 1.99 -0.32", "C 0.02 1.01 2.40", "C 1.75 2.02 -0.33"]}, "Bader_charges_and_volumes_in_HSE06": "O -1.73 e and 13.3 Å³; Mg +1.64 e and 5.2 Å³; the perfect host's C -2.87 e and 16.3 Å³; the perfect host's Si +2.87 e and 4.3 Å³", "elastic_dipole_eV": {"HSE06": [4.3, 11.6, 2.7, 0.7, 0.8, -0.6], "DD-r²SCAN": [4.4, 11.3, 2.4, 0.7, 0.9, -0.7], "r²SCAN": [2.9, 11.8, 3.4, 0.1, 0.0, 0.0]}, "relaxation_volume_Å3": {"HSE06": 4.3, "DD-r²SCAN": 4.1, "r²SCAN": 4.2}, "relaxation_volume_with_the_Fermi_level_at_the_conduction_band_Å3": {"HSE06": 4.6, "DD-r²SCAN": 4.6, "r²SCAN": 4.6}, "slopes_of_the_formation_energy": {"meV_per_%_of_biaxial_strain": {"(0 0 1)": {"HSE06": -153, "DD-r²SCAN": -153, "r²SCAN": -141}}, "meV_per_%_of_strain_under_uniaxial_stress": {"[1 0 0]": {"HSE06": -16, "DD-r²SCAN": -19, "r²SCAN": -3}, "[1 1 0]": {"HSE06": -76, "DD-r²SCAN": -75, "r²SCAN": -83}, "[0 1 0]": {"HSE06": -89, "DD-r²SCAN": -89, "r²SCAN": -83}}}}, {"charge": 0, "net_spin_μB": 0, "structure_in_HSE06": {"point_group_within_0.1_Å": "m", "in_words": "One O has 3 Si at 1.90 to 1.91 Å and 1 Mg at 2.14 Å, and lies 0.25 Å from a site of C, which in the perfect crystal has 4 neighbours at a mean 1.88 Å. One Mg has 3 C at 2.06 to 2.07 Å and 1 O at 2.14 Å, and lies on a site of Si, which in the perfect crystal has 4 neighbours at a mean 1.88 Å.", "nearest_atoms_Å": ["O 0.00 -1.01 -0.34", "Mg 0.00 1.01 0.34", "Si -1.60 -1.73 0.38", "Si 1.60 -1.73 0.38", "Si 0.00 -0.81 -2.24", "C -1.70 1.96 -0.32", "C 1.70 1.96 -0.32", "C 0.00 0.98 2.41"]}, "Bader_charges_and_volumes_in_HSE06": "O -1.73 e and 13.3 Å³; Mg +1.65 e and 5.0 Å³", "elastic_dipole_eV": {"HSE06": [6.6, 7.7, 4.1, 0.9, 0.0, 0.0], "DD-r²SCAN": [6.6, 7.5, 3.9, 0.8, 0.0, 0.0], "r²SCAN": [6.6, 7.4, 4.0, 0.7, 0.0, 0.0]}, "relaxation_volume_Å3": {"HSE06": 4.2, "DD-r²SCAN": 4.1, "r²SCAN": 4.2}, "slopes_of_the_formation_energy": {"meV_per_%_of_biaxial_strain": {"(0 0 1)": {"HSE06": -135, "DD-r²SCAN": -134, "r²SCAN": -133}}, "meV_per_%_of_strain_under_uniaxial_stress": {"[1 0 0]": {"HSE06": -47, "DD-r²SCAN": -47, "r²SCAN": -49}, "[1 1 0], [0 1 0]": {"HSE06": -57, "DD-r²SCAN": -56, "r²SCAN": -55}}}}, {"charge": -1, "net_spin_μB": 1, "structure_in_HSE06": {"point_group_within_0.04_Å": "m", "in_words": "One O has 2 Si at 1.75 Å and 1 Mg at 2.05 Å, and lies 0.33 Å from a site of C, which in the perfect crystal has 4 neighbours at a mean 1.88 Å. One Mg has 1 O at 2.05 Å and 3 C at 2.07 to 2.10 Å, and lies on a site of Si, which in the perfect crystal has 4 neighbours at a mean 1.88 Å. The host's other largest moves are Si by 0.47 Å. The largest moments, in μB, are 0.27 on Si.", "nearest_atoms_Å": ["O 0.00 -1.01 -0.19", "Mg 0.00 1.01 0.19", "Si -1.54 -1.68 0.28", "Si 1.54 -1.68 0.28", "C -1.69 2.01 -0.45", "C 1.69 2.01 -0.45", "C 0.00 1.02 2.29", "Si 0.00 -0.72 -2.74"]}, "Bader_charges_and_volumes_in_HSE06": "O -1.72 e and 13.4 Å³; Mg +1.66 e and 5.0 Å³", "elastic_dipole_eV": {"HSE06": [5.5, 8.7, 17.2, -1.6, 0.0, 0.0], "DD-r²SCAN": [5.4, 8.7, 17.6, -1.7, 0.0, 0.0], "r²SCAN": [5.3, 8.2, 17.0, -1.6, 0.0, 0.0]}, "relaxation_volume_Å3": {"HSE06": 7.3, "DD-r²SCAN": 7.2, "r²SCAN": 7.2}, "relaxation_volume_with_the_Fermi_level_at_the_conduction_band_Å3": {"HSE06": 6.9, "DD-r²SCAN": 6.8, "r²SCAN": 6.9}, "slopes_of_the_formation_energy": {"meV_per_%_of_biaxial_strain": {"(0 0 1)": {"HSE06": -108, "DD-r²SCAN": -109, "r²SCAN": -105}}, "meV_per_%_of_strain_under_uniaxial_stress": {"[1 0 0]": {"HSE06": -24, "DD-r²SCAN": -24, "r²SCAN": -24}, "[1 1 0], [0 1 0]": {"HSE06": -52, "DD-r²SCAN": -53, "r²SCAN": -51}}}}], "levels": [{"transition": "(+1/0)", "above_the_valence_band_eV": {"HSE06": 0.36, "DD-r²SCAN": 0.51, "r²SCAN": 0.14}, "growth_of_its_distance_from_the_valence_band_meV_per_GPa": {"HSE06": 0, "DD-r²SCAN": 0, "r²SCAN": 0}, "growth_of_its_distance_from_the_conduction_band_meV_per_GPa": {"HSE06": 2, "DD-r²SCAN": 3, "r²SCAN": 2}}, {"transition": "(0/-1)", "above_the_valence_band_eV": {"HSE06": 2.99, "DD-r²SCAN": 3.08, "r²SCAN": 2.49}, "growth_of_its_distance_from_the_valence_band_meV_per_GPa": {"HSE06": 19, "DD-r²SCAN": 20, "r²SCAN": 19}, "growth_of_its_distance_from_the_conduction_band_meV_per_GPa": {"HSE06": -17, "DD-r²SCAN": -17, "r²SCAN": -16}}], "agreement_of_the_methods": "Each of the defect's volumes and slopes has 3 methods. Of the 17 that aren't close to zero, they agree on every sign, and their range is a median 4% of the largest size. They agree on the order of the charges' volumes.", "series_in_HSE06": {"hydrostatic_pressure": {"volume_change_%": [-1.5, 0.0, 1.5], "pressure_GPa": [3.6, 0.0, -3.38], "band_gap_eV": [3.153, 3.146, 3.138], "charge_+1": {"change_in_formation_energy_meV": [92, 0, -93], "the_same_at_the_conduction_band_meV": [99, 0, -101], "mean_distance_from_O_to_its_3_nearest_Si_Å": [1.897, 1.908, 1.919], "mean_distance_from_Mg_to_its_3_nearest_C_Å": [2.077, 2.09, 2.103]}, "charge_0": {"change_in_formation_energy_meV": [91, 0, -93], "mean_distance_from_O_to_its_3_nearest_Si_Å": [1.889, 1.9, 1.91], "mean_distance_from_Mg_to_its_3_nearest_C_Å": [2.05, 2.062, 2.074]}, "charge_-1": {"change_in_formation_energy_meV": [155, 0, -160], "mean_distance_from_O_to_its_2_nearest_Si_Å": [1.746, 1.748, 1.75], "mean_distance_from_Mg_to_its_1_nearest_O_Å": [2.036, 2.049, 2.063]}, "(+1/0)_above_the_valence_band_eV": [0.358, 0.359, 0.36], "(0/-1)_above_the_valence_band_eV": [3.057, 2.993, 2.926]}, "biaxial_strain_on_(0 0 1)": {"strain_%": [-2.0, -1.0, 0.0, 1.0, 2.0], "stress_GPa": [-13.7, -6.58, 0.0, 6.06, 11.62], "volume_change_per_unit_strain": 1.8, "band_gap_eV": [2.986, 3.073, 3.146, 3.145, 3.042], "rise_of_the_valence_top_beyond_its_mean_slope_meV": [13, 3, 0, 64, 161], "charge_+1": {"change_in_formation_energy_meV": [275, 145, 0, -101, -190], "the_same_at_the_conduction_band_meV": [115, 72, 0, -102, -294], "mean_distance_from_O_to_its_3_nearest_Si_Å": [1.888, 1.898, 1.908, 1.918, 1.929], "mean_distance_from_Mg_to_its_3_nearest_C_Å": [2.056, 2.073, 2.09, 2.107, 2.125]}, "charge_0": {"change_in_formation_energy_meV": [244, 128, 0, -141, -294], "mean_distance_from_O_to_its_3_nearest_Si_Å": [1.881, 1.89, 1.9, 1.909, 1.918], "mean_distance_from_Mg_to_its_3_nearest_C_Å": [2.033, 2.047, 2.062, 2.076, 2.09]}, "charge_-1": {"change_in_formation_energy_meV": [179, 99, 0, -176, -396], "mean_distance_from_O_to_its_2_nearest_Si_Å": [1.726, 1.737, 1.748, 1.76, 1.771], "mean_distance_from_Mg_to_its_1_nearest_O_Å": [1.998, 2.023, 2.049, 2.078, 2.109]}, "(+1/0)_above_the_valence_band_eV": [0.328, 0.342, 0.359, 0.32, 0.255], "(0/-1)_above_the_valence_band_eV": [2.929, 2.964, 2.993, 2.958, 2.891]}, "uniaxial_stress_along_[1 0 0]_unless_another_is_named": {"strain_%": [-1.0, 0.0, 1.0], "stress_GPa": [-5.12, 0.0, 4.87], "volume_change_per_unit_strain": 0.71, "band_gap_eV": [3.04, 3.146, 3.069], "rise_of_the_valence_top_beyond_its_mean_slope_meV": [55, 0, 50], "charge_+1": {"direction": ["[1 0 0]", null, "[0 1 0]"], "change_in_formation_energy_meV": [56, 0, -43], "the_same_at_the_conduction_band_meV": [-50, 0, -120], "mean_distance_from_O_to_its_3_nearest_Si_Å": [1.9, 1.908, 1.91], "mean_distance_from_Mg_to_its_3_nearest_C_Å": [2.081, 2.09, 2.095]}, "charge_0": {"direction": ["[1 0 0]", null, "[1 1 0]"], "change_in_formation_energy_meV": [41, 0, -60], "mean_distance_from_O_to_its_3_nearest_Si_Å": [1.892, 1.9, 1.901], "mean_distance_from_Mg_to_its_3_nearest_C_Å": [2.055, 2.062, 2.067]}, "charge_-1": {"direction": ["[1 0 0]", null, "[1 1 0]"], "change_in_formation_energy_meV": [-37, 0, -107], "mean_distance_from_O_to_its_2_nearest_Si_Å": [1.739, 1.748, 1.75], "mean_distance_from_Mg_to_its_1_nearest_O_Å": [2.045, 2.049, 2.064]}, "(+1/0)_above_the_valence_band_eV": [0.345, 0.359, 0.342], "(0/-1)_above_the_valence_band_eV": [2.915, 2.993, 2.947]}}, "run_times": ["HSE06 relaxation and search for lower states of the perfect supercell, in the DFT code (400 atoms): 40 s on one H200.", "HSE06 relaxation and search for lower states, in the DFT code, 3 runs (400 atoms): 43 to 50 s each on one H100.", "HSE06 relaxations and searches for lower states under strain of the perfect supercell, in the DFT code, 3 runs (400 atoms): 72 to 78 s each on one H200.", "HSE06 relaxations and searches for lower states under strain of the perfect supercell, in the DFT code, 2 runs (400 atoms): 73 to 140 s each on one H100.", "HSE06 relaxations and searches for lower states under strain, in the DFT code, 3 runs (400 atoms): 294 to 361 s each on one H100.", "DD-r²SCAN relaxation and search for lower states of the perfect supercell, in the DFT code (400 atoms): 55 s on one H200.", "DD-r²SCAN relaxation and search for lower states, in the DFT code, 3 runs (400 atoms): 59 to 69 s each on one H100.", "r²SCAN relaxation and search for lower states of the perfect supercell, in the DFT code (400 atoms): 135 s on 16 vCPUs (AMD EPYC).", "r²SCAN relaxation and search for lower states, in the DFT code, 3 runs (400 atoms): 284 to 712 s each on 16 vCPUs (Intel Xeon)."]}